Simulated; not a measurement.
{"series": "Adsorption of MoO2Cl2 on monoclinic ZrO₂(001)", "what_changes": "how the surface is ended", "about": "These values are gathered from the members' own records, and the series may have further members that aren't given here. A pair of members is compared in the methods that have both. The methods disagree on it if two put it in opposite orders, each by more than any stated margin, and it's otherwise too close to tell if one is within that margin. Signs are counted likewise. A percentage is null where the mean size is within the margin. Agreement between methods doesn't show that they're right.", "quantities": [{"quantity": "adsorption energy, in eV", "methods_and_checks": ["Plane-wave PAW DFT, with one adsorbate in a periodic slab's cell. A learned potential proposed the poses, r²SCAN+rVV10 relaxed the best, and the other functionals took its lowest structure, which they relaxed again on metals and left as it was elsewhere, so another form may be lower in them. Each value is for the lowest structure found in which the adsorbate stays whole, counted from the clean slab and the free adsorbate, and is negative for binding. A member that reacted in every start, or in effect in its lowest structure, is missing. Reactions weren't searched for and no barrier was calculated, so a member with no remark on a lower product may be only metastable too. Members can also differ in their cell, as each one's coverage shows, and unlike surfaces in their slab's thickness and in how fully they're ended."], "members": [{"member": "bare monoclinic ZrO₂(001)", "note": "0.9 per nm²; O bonded to the surface's Zr at 2.11 Å, with 1 Mo–Cl bond much stretched, with 2 Zr–O bonds of the slab opened; counted from a metastable form of the clean slab; the search also met a lower product of a reaction, at -3.87 eV in r²SCAN+rVV10; its class is unchecked against measurements; its own record has a doubt", "r²SCAN+rVV10": -3.52, "rev-vdW-DF2": -2.89, "RPBE-D3": -2.21, "HSE06-D3": -3.61, "ωB97M-V": -3.45}, {"member": "fluorinated monoclinic ZrO₂(001), with 7.5 bridging F per nm²", "note": "0.9 per nm²; Mo bonded to the surface's O at 1.94 Å; its class is unchecked against measurements", "r²SCAN+rVV10": -2.06, "rev-vdW-DF2": -1.64, "RPBE-D3": -1.49, "HSE06-D3": -2.17, "ωB97M-V": -2.1}, {"member": "hydroxylated monoclinic ZrO₂(001), with 7.5 bridging OH per nm²", "note": "0.9 per nm²; Mo bonded to the surface's O at 1.94 Å, with 1 Mo–Cl bond much stretched; its class is unchecked against measurements; its own record has a doubt", "r²SCAN+rVV10": -2.08, "rev-vdW-DF2": -1.65, "RPBE-D3": -1.34, "HSE06-D3": -2.1, "ωB97M-V": -2.16}], "agreement": {"margin": 0.05, "all methods": {"on_each_member's_sign": {"agree": 3, "disagree": 0}, "on_each_pair's_order": {"agree": 2, "disagree": 1}}, "rev-vdW-DF2 against r²SCAN+rVV10": {"on_each_member's_sign": {"agree": 3, "disagree": 0}, "on_each_pair's_order": {"agree": 2, "disagree": 0, "too_close_to_tell": 1}, "mean_difference": 0.493, "mean_absolute_difference_as_percent_of_the_mean_size": 19.3, "mean_absolute_difference_in_changes_between_members_as_percent_of_their_mean_size": 14.4}, "RPBE-D3 against r²SCAN+rVV10": {"on_each_member's_sign": {"agree": 3, "disagree": 0}, "on_each_pair's_order": {"agree": 2, "disagree": 0, "too_close_to_tell": 1}, "mean_difference": 0.873, "mean_absolute_difference_as_percent_of_the_mean_size": 34.2, "mean_absolute_difference_in_changes_between_members_as_percent_of_their_mean_size": 50.7}, "HSE06-D3 against r²SCAN+rVV10": {"on_each_member's_sign": {"agree": 3, "disagree": 0}, "on_each_pair's_order": {"agree": 2, "disagree": 0, "too_close_to_tell": 1}, "mean_difference": -0.0733, "mean_absolute_difference_as_percent_of_the_mean_size": 2.9, "mean_absolute_difference_in_changes_between_members_as_percent_of_their_mean_size": 6.2}, "ωB97M-V against r²SCAN+rVV10": {"on_each_member's_sign": {"agree": 3, "disagree": 0}, "on_each_pair's_order": {"agree": 2, "disagree": 0, "too_close_to_tell": 1}, "mean_difference": -0.0167, "mean_absolute_difference_as_percent_of_the_mean_size": 2.5, "mean_absolute_difference_in_changes_between_members_as_percent_of_their_mean_size": 10.3}}}]}